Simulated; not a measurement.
{"series": "One layer of a semiconductor on one of CuBiP₂S₆", "what_changes": "the semiconductor, and with it the polar layer's strain", "about": "These values are gathered from the members' own records, and the series may have further members that aren't given here. A pair of members is compared in the methods that have both. The methods disagree on it if two put it in opposite orders, each by more than any stated margin, and it's otherwise too close to tell if one is within that margin. Signs are counted likewise. A percentage is null where the mean size is within the margin. Agreement between methods doesn't show that they're right.", "quantities": [{"quantity": "the change in energy as the polar layer's dipole turns towards the semiconductor, in meV/Å²", "methods_and_checks": ["Plane-wave PAW DFT in VASP, for free-standing layers with static nuclei, each in its method's own structure. Any values in HSE06 or the RPA are instead single points on the r²SCAN+rVV10 structures. Each layer's type of structure is assumed, and it may never have been made in that form. These junctions weren't checked against measurements."], "members": [{"member": "GaS, with CuBiP₂S₆ strained by −0.89%", "note": "Its own record lists a doubt.", "r²SCAN+rVV10": -1.11, "rev-vdW-DF2": -0.84, "optB86b-vdW": -0.84, "HSE06-D3(BJ)": -2.42}, {"member": "H-MoTe₂, with CuBiP₂S₆ strained by −2%", "note": "Its own record lists a doubt.", "r²SCAN+rVV10": -1.41, "rev-vdW-DF2": -0.93, "optB86b-vdW": -0.92, "HSE06-D3(BJ)": -3.48}, {"member": "HfS₂, with CuBiP₂S₆ strained by +0.52%", "note": "Its own record lists a doubt.", "r²SCAN+rVV10": -1.49, "rev-vdW-DF2": -1.05, "optB86b-vdW": -1.05, "HSE06-D3(BJ)": -2.96}, {"member": "MoS₂, with CuBiP₂S₆ strained by +1.48%", "note": "Its own record lists a doubt.", "r²SCAN+rVV10": -1.38, "rev-vdW-DF2": -1.1, "optB86b-vdW": -1.13, "HSE06-D3(BJ)": -3.28}, {"member": "PtSe₂, with CuBiP₂S₆ strained by +2.18%", "note": "Its own record lists a doubt.", "r²SCAN+rVV10": -1.67, "rev-vdW-DF2": -1.84, "optB86b-vdW": -1.83, "HSE06-D3(BJ)": -4.49}, {"member": "PtS₂, with CuBiP₂S₆ strained by −2.25%", "note": "Its own record lists a doubt.", "r²SCAN+rVV10": -1.41, "rev-vdW-DF2": -1.15, "optB86b-vdW": -1.11, "HSE06-D3(BJ)": -3.29}, {"member": "SnS₂, with CuBiP₂S₆ strained by +1.29%", "note": "Its own record lists a doubt.", "r²SCAN+rVV10": -1.55, "rev-vdW-DF2": -1.18, "optB86b-vdW": -1.17, "HSE06-D3(BJ)": -2.87}, {"member": "WS₂, with CuBiP₂S₆ strained by +1.55%", "note": "Its own record lists a doubt.", "r²SCAN+rVV10": -1.36, "rev-vdW-DF2": -1.1, "optB86b-vdW": -1.13, "HSE06-D3(BJ)": -3.46}, {"member": "ZrS₂, with CuBiP₂S₆ strained by +1.89%", "note": "Its own record lists a doubt.", "r²SCAN+rVV10": -1.63, "rev-vdW-DF2": -1.16, "optB86b-vdW": -1.16, "HSE06-D3(BJ)": -3.14}], "agreement": {"margin": 0.05, "all methods": {"on_each_member's_sign": {"agree": 9, "disagree": 0}, "on_each_pair's_order": {"agree": 15, "disagree": 15, "too_close_to_tell": 6}}, "rev-vdW-DF2 against r²SCAN+rVV10": {"on_each_member's_sign": {"agree": 9, "disagree": 0}, "on_each_pair's_order": {"agree": 23, "disagree": 1, "too_close_to_tell": 12}, "mean_difference": 0.296, "mean_absolute_difference_as_percent_of_the_mean_size": 23.1, "mean_absolute_difference_in_changes_between_members_as_percent_of_their_mean_size": 106.3}, "optB86b-vdW against r²SCAN+rVV10": {"on_each_member's_sign": {"agree": 9, "disagree": 0}, "on_each_pair's_order": {"agree": 20, "disagree": 3, "too_close_to_tell": 13}, "mean_difference": 0.297, "mean_absolute_difference_as_percent_of_the_mean_size": 23.0, "mean_absolute_difference_in_changes_between_members_as_percent_of_their_mean_size": 109.8}, "HSE06-D3(BJ) against r²SCAN+rVV10": {"on_each_member's_sign": {"agree": 9, "disagree": 0}, "on_each_pair's_order": {"agree": 16, "disagree": 13, "too_close_to_tell": 7}, "mean_difference": -1.82, "mean_absolute_difference_as_percent_of_the_mean_size": 125.9, "mean_absolute_difference_in_changes_between_members_as_percent_of_their_mean_size": 287.3}}}, {"quantity": "the change in the potential's step as the polar layer's dipole turns towards the semiconductor, in V", "methods_and_checks": ["Plane-wave PAW DFT in VASP, for free-standing layers with static nuclei, each in its method's own structure. Any values in HSE06 or the RPA are instead single points on the r²SCAN+rVV10 structures. Each layer's type of structure is assumed, and it may never have been made in that form. These junctions weren't checked against measurements."], "members": [{"member": "GaS, with CuBiP₂S₆ strained by −0.89%", "note": "Its own record lists a doubt.", "r²SCAN+rVV10": 0.611, "rev-vdW-DF2": 0.583, "optB86b-vdW": 0.577, "HSE06-D3(BJ)": 0.614}, {"member": "H-MoTe₂, with CuBiP₂S₆ strained by −2%", "note": "Its own record lists a doubt.", "r²SCAN+rVV10": 0.618, "rev-vdW-DF2": 0.575, "optB86b-vdW": 0.567, "HSE06-D3(BJ)": 0.632}, {"member": "HfS₂, with CuBiP₂S₆ strained by +0.52%", "note": "Its own record lists a doubt.", "r²SCAN+rVV10": 0.638, "rev-vdW-DF2": 0.608, "optB86b-vdW": 0.605, "HSE06-D3(BJ)": 0.653}, {"member": "MoS₂, with CuBiP₂S₆ strained by +1.48%", "note": "Its own record lists a doubt.", "r²SCAN+rVV10": 0.551, "rev-vdW-DF2": 0.535, "optB86b-vdW": 0.535, "HSE06-D3(BJ)": 0.56}, {"member": "PtSe₂, with CuBiP₂S₆ strained by +2.18%", "note": "Its own record lists a doubt.", "r²SCAN+rVV10": 0.607, "rev-vdW-DF2": 0.632, "optB86b-vdW": 0.622, "HSE06-D3(BJ)": 0.645}, {"member": "PtS₂, with CuBiP₂S₆ strained by −2.25%", "note": "Its own record lists a doubt.", "r²SCAN+rVV10": 0.596, "rev-vdW-DF2": 0.591, "optB86b-vdW": 0.579, "HSE06-D3(BJ)": 0.619}, {"member": "SnS₂, with CuBiP₂S₆ strained by +1.29%", "note": "Its own record lists a doubt.", "r²SCAN+rVV10": 0.632, "rev-vdW-DF2": 0.605, "optB86b-vdW": 0.599, "HSE06-D3(BJ)": 0.645}, {"member": "WS₂, with CuBiP₂S₆ strained by +1.55%", "note": "Its own record lists a doubt.", "r²SCAN+rVV10": 0.558, "rev-vdW-DF2": 0.535, "optB86b-vdW": 0.535, "HSE06-D3(BJ)": 0.565}, {"member": "ZrS₂, with CuBiP₂S₆ strained by +1.89%", "note": "Its own record lists a doubt.", "r²SCAN+rVV10": 0.641, "rev-vdW-DF2": 0.613, "optB86b-vdW": 0.609, "HSE06-D3(BJ)": 0.667}], "agreement": {"margin": 0.01, "all methods": {"on_each_member's_sign": {"agree": 9, "disagree": 0}, "on_each_pair's_order": {"agree": 24, "disagree": 5, "too_close_to_tell": 7}}, "rev-vdW-DF2 against r²SCAN+rVV10": {"on_each_member's_sign": {"agree": 9, "disagree": 0}, "on_each_pair's_order": {"agree": 24, "disagree": 5, "too_close_to_tell": 7}, "mean_difference": -0.0194, "mean_absolute_difference_as_percent_of_the_mean_size": 4.1, "mean_absolute_difference_in_changes_between_members_as_percent_of_their_mean_size": 55.1}, "optB86b-vdW against r²SCAN+rVV10": {"on_each_member's_sign": {"agree": 9, "disagree": 0}, "on_each_pair's_order": {"agree": 24, "disagree": 5, "too_close_to_tell": 7}, "mean_difference": -0.0249, "mean_absolute_difference_as_percent_of_the_mean_size": 4.7, "mean_absolute_difference_in_changes_between_members_as_percent_of_their_mean_size": 52.7}, "HSE06-D3(BJ) against r²SCAN+rVV10": {"on_each_member's_sign": {"agree": 9, "disagree": 0}, "on_each_pair's_order": {"agree": 26, "disagree": 1, "too_close_to_tell": 9}, "mean_difference": 0.0164, "mean_absolute_difference_as_percent_of_the_mean_size": 2.7, "mean_absolute_difference_in_changes_between_members_as_percent_of_their_mean_size": 33.2}}}, {"quantity": "the rise of the mean electrostatic potential at the semiconductor's atoms against the polar layer's as the polar layer's dipole turns towards the semiconductor, in V", "methods_and_checks": ["Plane-wave PAW DFT in VASP, for free-standing layers with static nuclei, each in its method's own structure. Any values in HSE06 or the RPA are instead single points on the r²SCAN+rVV10 structures. Each layer's type of structure is assumed, and it may never have been made in that form. These junctions weren't checked against measurements."], "members": [{"member": "GaS, with CuBiP₂S₆ strained by −0.89%", "note": "Its own record lists a doubt.", "r²SCAN+rVV10": 0.336, "rev-vdW-DF2": 0.32, "optB86b-vdW": 0.313, "HSE06": 0.335}, {"member": "H-MoTe₂, with CuBiP₂S₆ strained by −2%", "note": "Its own record lists a doubt.", "r²SCAN+rVV10": 0.346, "rev-vdW-DF2": 0.317, "optB86b-vdW": 0.309, "HSE06": 0.358}, {"member": "HfS₂, with CuBiP₂S₆ strained by +0.52%", "note": "Its own record lists a doubt.", "r²SCAN+rVV10": 0.361, "rev-vdW-DF2": 0.342, "optB86b-vdW": 0.34, "HSE06": 0.375}, {"member": "MoS₂, with CuBiP₂S₆ strained by +1.48%", "note": "Its own record lists a doubt.", "r²SCAN+rVV10": 0.277, "rev-vdW-DF2": 0.271, "optB86b-vdW": 0.271, "HSE06": 0.284}, {"member": "PtSe₂, with CuBiP₂S₆ strained by +2.18%", "note": "Its own record lists a doubt.", "r²SCAN+rVV10": 0.346, "rev-vdW-DF2": 0.4, "optB86b-vdW": 0.387, "HSE06": 0.38}, {"member": "PtS₂, with CuBiP₂S₆ strained by −2.25%", "note": "Its own record lists a doubt.", "r²SCAN+rVV10": 0.331, "rev-vdW-DF2": 0.336, "optB86b-vdW": 0.322, "HSE06": 0.35}, {"member": "SnS₂, with CuBiP₂S₆ strained by +1.29%", "note": "Its own record lists a doubt.", "r²SCAN+rVV10": 0.358, "rev-vdW-DF2": 0.346, "optB86b-vdW": 0.339, "HSE06": 0.368}, {"member": "WS₂, with CuBiP₂S₆ strained by +1.55%", "note": "Its own record lists a doubt.", "r²SCAN+rVV10": 0.282, "rev-vdW-DF2": 0.272, "optB86b-vdW": 0.272, "HSE06": 0.287}, {"member": "ZrS₂, with CuBiP₂S₆ strained by +1.89%", "note": "Its own record lists a doubt.", "r²SCAN+rVV10": 0.367, "rev-vdW-DF2": 0.35, "optB86b-vdW": 0.345, "HSE06": 0.39}], "agreement": {"margin": 0.01, "all methods": {"on_each_member's_sign": {"agree": 9, "disagree": 0}, "on_each_pair's_order": {"agree": 21, "disagree": 4, "too_close_to_tell": 11}}, "rev-vdW-DF2 against r²SCAN+rVV10": {"on_each_member's_sign": {"agree": 9, "disagree": 0}, "on_each_pair's_order": {"agree": 22, "disagree": 4, "too_close_to_tell": 10}, "mean_difference": -0.00556, "mean_absolute_difference_as_percent_of_the_mean_size": 5.6, "mean_absolute_difference_in_changes_between_members_as_percent_of_their_mean_size": 65.4}, "optB86b-vdW against r²SCAN+rVV10": {"on_each_member's_sign": {"agree": 9, "disagree": 0}, "on_each_pair's_order": {"agree": 24, "disagree": 4, "too_close_to_tell": 8}, "mean_difference": -0.0118, "mean_absolute_difference_as_percent_of_the_mean_size": 6.3, "mean_absolute_difference_in_changes_between_members_as_percent_of_their_mean_size": 60.5}, "HSE06 against r²SCAN+rVV10": {"on_each_member's_sign": {"agree": 9, "disagree": 0}, "on_each_pair's_order": {"agree": 23, "disagree": 1, "too_close_to_tell": 12}, "mean_difference": 0.0137, "mean_absolute_difference_as_percent_of_the_mean_size": 4.2, "mean_absolute_difference_in_changes_between_members_as_percent_of_their_mean_size": 33.6}}}, {"quantity": "the rise of the semiconductor's conduction edge against the polar layer's as the polar layer's dipole turns towards the semiconductor, in eV", "methods_and_checks": ["Plane-wave PAW DFT in VASP, for free-standing layers with static nuclei, each in its method's own structure. Any values in HSE06 or the RPA are instead single points on the r²SCAN+rVV10 structures. Each layer's type of structure is assumed, and it may never have been made in that form. These junctions weren't checked against measurements."], "members": [{"member": "GaS, with CuBiP₂S₆ strained by −0.89%", "note": "Its own record lists a doubt.", "r²SCAN+rVV10": -0.3, "HSE06": -0.299}, {"member": "H-MoTe₂, with CuBiP₂S₆ strained by −2%", "note": "Its own record lists a doubt.", "rev-vdW-DF2": -0.271, "optB86b-vdW": -0.267, "HSE06": -0.323}, {"member": "HfS₂, with CuBiP₂S₆ strained by +0.52%", "note": "Its own record lists a doubt.", "r²SCAN+rVV10": -0.377, "rev-vdW-DF2": -0.299, "HSE06": -0.39}, {"member": "MoS₂, with CuBiP₂S₆ strained by +1.48%", "note": "Its own record lists a doubt.", "rev-vdW-DF2": -0.364, "optB86b-vdW": -0.371}, {"member": "SnS₂, with CuBiP₂S₆ strained by +1.29%", "note": "Its own record lists a doubt.", "r²SCAN+rVV10": -0.366, "rev-vdW-DF2": -0.351, "optB86b-vdW": -0.346, "HSE06": -0.377}, {"member": "WS₂, with CuBiP₂S₆ strained by +1.55%", "note": "Its own record lists a doubt.", "rev-vdW-DF2": -0.246, "optB86b-vdW": -0.247}, {"member": "ZrS₂, with CuBiP₂S₆ strained by +1.89%", "note": "Its own record lists a doubt.", "r²SCAN+rVV10": -0.384}], "agreement": {"margin": 0.02, "all methods": {"on_each_member's_sign": {"agree": 6, "disagree": 0}, "on_each_pair's_order": {"agree": 7, "disagree": 0, "too_close_to_tell": 3}}, "r²SCAN+rVV10 against rev-vdW-DF2": {"on_each_member's_sign": {"agree": 2, "disagree": 0}, "on_each_pair's_order": {"agree": 0, "disagree": 0, "too_close_to_tell": 1}, "mean_difference": -0.0465, "mean_absolute_difference_as_percent_of_the_mean_size": 14.3, "mean_absolute_difference_in_changes_between_members_as_percent_of_their_mean_size": 121.2}, "HSE06 against rev-vdW-DF2": {"on_each_member's_sign": {"agree": 3, "disagree": 0}, "on_each_pair's_order": {"agree": 2, "disagree": 0, "too_close_to_tell": 1}, "mean_difference": -0.0563, "mean_absolute_difference_as_percent_of_the_mean_size": 18.3, "mean_absolute_difference_in_changes_between_members_as_percent_of_their_mean_size": 81.3}, "optB86b-vdW against rev-vdW-DF2": {"on_each_member's_sign": {"agree": 4, "disagree": 0}, "on_each_pair's_order": {"agree": 4, "disagree": 0, "too_close_to_tell": 2}, "mean_difference": 0.00025, "mean_absolute_difference_as_percent_of_the_mean_size": 1.4, "mean_absolute_difference_in_changes_between_members_as_percent_of_their_mean_size": 9.4}}}, {"quantity": "the gap with the dipole towards the semiconductor, in eV", "methods_and_checks": ["Plane-wave PAW DFT in VASP, for free-standing layers with static nuclei, each in its method's own structure. Any values in HSE06 or the RPA are instead single points on the r²SCAN+rVV10 structures. Each layer's type of structure is assumed, and it may never have been made in that form. These junctions weren't checked against measurements."], "members": [{"member": "GaS, with CuBiP₂S₆ strained by −0.89%", "note": "Its own record lists a doubt.", "r²SCAN+rVV10": 2.224, "rev-vdW-DF2": 1.971, "optB86b-vdW": 2.028, "HSE06": 2.757}, {"member": "H-MoTe₂, with CuBiP₂S₆ strained by −2%", "note": "Its own record lists a doubt.", "r²SCAN+rVV10": 1.191, "rev-vdW-DF2": 1.15, "optB86b-vdW": 1.16, "HSE06": 1.538}, {"member": "HfS₂, with CuBiP₂S₆ strained by +0.52%", "note": "Its own record lists a doubt.", "r²SCAN+rVV10": 0.947, "rev-vdW-DF2": 0.743, "optB86b-vdW": 0.739, "HSE06": 1.481}, {"member": "MoS₂, with CuBiP₂S₆ strained by +1.48%", "note": "Its own record lists a doubt.", "r²SCAN+rVV10": 1.65, "rev-vdW-DF2": 1.663, "optB86b-vdW": 1.679, "HSE06": 2.069}, {"member": "PtSe₂, with CuBiP₂S₆ strained by +2.18%", "note": "Its own record lists a doubt.", "r²SCAN+rVV10": 1.495, "rev-vdW-DF2": 1.147, "optB86b-vdW": 1.179, "HSE06": 1.942}, {"member": "PtS₂, with CuBiP₂S₆ strained by −2.25%", "note": "Its own record lists a doubt.", "r²SCAN+rVV10": 1.448, "rev-vdW-DF2": 1.302, "optB86b-vdW": 1.329, "HSE06": 1.998}, {"member": "SnS₂, with CuBiP₂S₆ strained by +1.29%", "note": "Its own record lists a doubt.", "r²SCAN+rVV10": 0.958, "rev-vdW-DF2": 0.753, "optB86b-vdW": 0.77, "HSE06": 1.552}, {"member": "WS₂, with CuBiP₂S₆ strained by +1.55%", "note": "Its own record lists a doubt.", "r²SCAN+rVV10": 1.862, "rev-vdW-DF2": 1.71, "optB86b-vdW": 1.728, "HSE06": 2.268}, {"member": "ZrS₂, with CuBiP₂S₆ strained by +1.89%", "note": "Its own record lists a doubt.", "r²SCAN+rVV10": 0.841, "rev-vdW-DF2": 0.658, "optB86b-vdW": 0.655, "HSE06": 1.381}], "agreement": {"margin": 0.02, "all methods": {"on_each_member's_sign": {"agree": 9, "disagree": 0}, "on_each_pair's_order": {"agree": 32, "disagree": 1, "too_close_to_tell": 3}}, "rev-vdW-DF2 against r²SCAN+rVV10": {"on_each_member's_sign": {"agree": 9, "disagree": 0}, "on_each_pair's_order": {"agree": 33, "disagree": 1, "too_close_to_tell": 2}, "mean_difference": -0.169, "mean_absolute_difference_as_percent_of_the_mean_size": 12.2, "mean_absolute_difference_in_changes_between_members_as_percent_of_their_mean_size": 22.6}, "optB86b-vdW against r²SCAN+rVV10": {"on_each_member's_sign": {"agree": 9, "disagree": 0}, "on_each_pair's_order": {"agree": 33, "disagree": 1, "too_close_to_tell": 2}, "mean_difference": -0.15, "mean_absolute_difference_as_percent_of_the_mean_size": 11.2, "mean_absolute_difference_in_changes_between_members_as_percent_of_their_mean_size": 21.3}, "HSE06 against r²SCAN+rVV10": {"on_each_member's_sign": {"agree": 9, "disagree": 0}, "on_each_pair's_order": {"agree": 33, "disagree": 1, "too_close_to_tell": 2}, "mean_difference": 0.486, "mean_absolute_difference_as_percent_of_the_mean_size": 34.6, "mean_absolute_difference_in_changes_between_members_as_percent_of_their_mean_size": 17.6}}}, {"quantity": "the gap with the dipole away from the semiconductor, in eV", "methods_and_checks": ["Plane-wave PAW DFT in VASP, for free-standing layers with static nuclei, each in its method's own structure. Any values in HSE06 or the RPA are instead single points on the r²SCAN+rVV10 structures. Each layer's type of structure is assumed, and it may never have been made in that form. These junctions weren't checked against measurements."], "members": [{"member": "GaS, with CuBiP₂S₆ strained by −0.89%", "note": "Its own record lists a doubt.", "r²SCAN+rVV10": 2.271, "rev-vdW-DF2": 1.954, "optB86b-vdW": 1.979, "HSE06": 2.802}, {"member": "H-MoTe₂, with CuBiP₂S₆ strained by −2%", "note": "Its own record lists a doubt.", "r²SCAN+rVV10": 1.105, "rev-vdW-DF2": 0.898, "optB86b-vdW": 0.903, "HSE06": 1.414}, {"member": "HfS₂, with CuBiP₂S₆ strained by +0.52%", "note": "Its own record lists a doubt.", "r²SCAN+rVV10": 1.288, "rev-vdW-DF2": 1.071, "optB86b-vdW": 1.064, "HSE06": 1.854}, {"member": "MoS₂, with CuBiP₂S₆ strained by +1.48%", "note": "Its own record lists a doubt.", "r²SCAN+rVV10": 1.681, "rev-vdW-DF2": 1.596, "optB86b-vdW": 1.617, "HSE06": 2.104}, {"member": "PtSe₂, with CuBiP₂S₆ strained by +2.18%", "note": "Its own record lists a doubt.", "r²SCAN+rVV10": 1.563, "rev-vdW-DF2": 1.245, "optB86b-vdW": 1.266, "HSE06": 1.912}, {"member": "PtS₂, with CuBiP₂S₆ strained by −2.25%", "note": "Its own record lists a doubt.", "r²SCAN+rVV10": 1.731, "rev-vdW-DF2": 1.54, "optB86b-vdW": 1.558, "HSE06": 2.315}, {"member": "SnS₂, with CuBiP₂S₆ strained by +1.29%", "note": "Its own record lists a doubt.", "r²SCAN+rVV10": 1.281, "rev-vdW-DF2": 1.062, "optB86b-vdW": 1.075, "HSE06": 1.903}, {"member": "WS₂, with CuBiP₂S₆ strained by +1.55%", "note": "Its own record lists a doubt.", "r²SCAN+rVV10": 1.708, "rev-vdW-DF2": 1.484, "optB86b-vdW": 1.502, "HSE06": 2.135}, {"member": "ZrS₂, with CuBiP₂S₆ strained by +1.89%", "note": "Its own record lists a doubt.", "r²SCAN+rVV10": 1.176, "rev-vdW-DF2": 0.983, "optB86b-vdW": 0.976, "HSE06": 1.762}], "agreement": {"margin": 0.02, "all methods": {"on_each_member's_sign": {"agree": 9, "disagree": 0}, "on_each_pair's_order": {"agree": 32, "disagree": 2, "too_close_to_tell": 2}}, "rev-vdW-DF2 against r²SCAN+rVV10": {"on_each_member's_sign": {"agree": 9, "disagree": 0}, "on_each_pair's_order": {"agree": 33, "disagree": 2, "too_close_to_tell": 1}, "mean_difference": -0.219, "mean_absolute_difference_as_percent_of_the_mean_size": 14.3, "mean_absolute_difference_in_changes_between_members_as_percent_of_their_mean_size": 18.3}, "optB86b-vdW against r²SCAN+rVV10": {"on_each_member's_sign": {"agree": 9, "disagree": 0}, "on_each_pair's_order": {"agree": 33, "disagree": 2, "too_close_to_tell": 1}, "mean_difference": -0.207, "mean_absolute_difference_as_percent_of_the_mean_size": 13.5, "mean_absolute_difference_in_changes_between_members_as_percent_of_their_mean_size": 17.7}, "HSE06 against r²SCAN+rVV10": {"on_each_member's_sign": {"agree": 9, "disagree": 0}, "on_each_pair's_order": {"agree": 34, "disagree": 0, "too_close_to_tell": 2}, "mean_difference": 0.489, "mean_absolute_difference_as_percent_of_the_mean_size": 31.9, "mean_absolute_difference_in_changes_between_members_as_percent_of_their_mean_size": 32.0}}}, {"quantity": "the rise of the semiconductor's valence edge against the polar layer's as the polar layer's dipole turns towards the semiconductor, in eV", "methods_and_checks": ["Plane-wave PAW DFT in VASP, for free-standing layers with static nuclei, each in its method's own structure. Any values in HSE06 or the RPA are instead single points on the r²SCAN+rVV10 structures. Each layer's type of structure is assumed, and it may never have been made in that form. These junctions weren't checked against measurements."], "members": [{"member": "H-MoTe₂, with CuBiP₂S₆ strained by −2%", "note": "Its own record lists a doubt.", "r²SCAN+rVV10": -0.305, "rev-vdW-DF2": -0.279, "optB86b-vdW": -0.273, "HSE06": -0.321}, {"member": "HfS₂, with CuBiP₂S₆ strained by +0.52%", "note": "Its own record lists a doubt.", "r²SCAN+rVV10": -0.33, "rev-vdW-DF2": -0.314, "optB86b-vdW": -0.311, "HSE06": -0.37}, {"member": "MoS₂, with CuBiP₂S₆ strained by +1.48%", "note": "Its own record lists a doubt.", "HSE06": -0.228}, {"member": "PtSe₂, with CuBiP₂S₆ strained by +2.18%", "note": "Its own record lists a doubt.", "HSE06": -0.286}, {"member": "SnS₂, with CuBiP₂S₆ strained by +1.29%", "note": "Its own record lists a doubt.", "r²SCAN+rVV10": -0.336, "HSE06": -0.352}, {"member": "ZrS₂, with CuBiP₂S₆ strained by +1.89%", "note": "Its own record lists a doubt.", "r²SCAN+rVV10": -0.325, "rev-vdW-DF2": -0.313, "optB86b-vdW": -0.309, "HSE06": -0.382}], "agreement": {"margin": 0.02, "all methods": {"on_each_member's_sign": {"agree": 4, "disagree": 0}, "on_each_pair's_order": {"agree": 2, "disagree": 0, "too_close_to_tell": 4}}, "r²SCAN+rVV10 against HSE06": {"on_each_member's_sign": {"agree": 4, "disagree": 0}, "on_each_pair's_order": {"agree": 2, "disagree": 0, "too_close_to_tell": 4}, "mean_difference": 0.0322, "mean_absolute_difference_as_percent_of_the_mean_size": 9.1, "mean_absolute_difference_in_changes_between_members_as_percent_of_their_mean_size": 73.1}, "rev-vdW-DF2 against HSE06": {"on_each_member's_sign": {"agree": 3, "disagree": 0}, "on_each_pair's_order": {"agree": 2, "disagree": 0, "too_close_to_tell": 1}, "mean_difference": 0.0557, "mean_absolute_difference_as_percent_of_the_mean_size": 15.6, "mean_absolute_difference_in_changes_between_members_as_percent_of_their_mean_size": 44.3}, "optB86b-vdW against HSE06": {"on_each_member's_sign": {"agree": 3, "disagree": 0}, "on_each_pair's_order": {"agree": 2, "disagree": 0, "too_close_to_tell": 1}, "mean_difference": 0.06, "mean_absolute_difference_as_percent_of_the_mean_size": 16.8, "mean_absolute_difference_in_changes_between_members_as_percent_of_their_mean_size": 41.0}}}]}